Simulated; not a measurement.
{"series": "Core-level shifts of the host's atoms around a guest on a site of O next to Hf on a site of Zr in monoclinic ZrO₂", "what_changes": "the guest and the charge, and with them at times the shape or the kind of site", "about": "These values are gathered from the members' own records, and the series may have further members that aren't given here. A pair of members is compared in the methods that have both. The methods disagree on it if two put it in opposite orders, each by more than any stated margin, and it's otherwise too close to tell if one is within that margin. Signs are counted likewise. A percentage is null where the mean size is within the margin. Agreement between methods doesn't show that they're right.", "quantities": [{"quantity": "the O 1s shift of any O that is bonded to H, or else of the defect's own O, or else of the one whose bonds it changes most, or if our count of bonds finds none, of the one within 5.5 Å that has the largest initial-state shift, against its own site in the perfect crystal (or, if it's on none, the mean of the sites), in eV", "methods_and_checks": ["Each is a ΔSCF shift in VASP, with a whole core hole, on r²SCAN's structure in a cell of 144 sites, and is positive for a higher binding energy. A small v is a vacancy. This method missed its lab check: r²SCAN's shifts of hosts' atoms were a mean 56% off those measured for the same bonds at surfaces, at interfaces and in films, mostly too large at charged defects and too small at neutral ones, and its shifts of guests were 89% off. That of Si–H in silicon had the wrong sign, and no metal's line was checked."], "members": [{"member": "Cl_O–Hf_Zr(+1)", "note": "The O is on or near a site of its own, 2.0 Å from the nearest part of the defect, and has 1 Hf at 2.03 Å and 3 Zr at 2.16 to 2.29 Å. The site of O that holds Cl is of kind 2 of 2, which has 3 Zr at 2.05 to 2.16 Å in the perfect crystal.", "r²SCAN": 0.61, "HSE06": 0.62, "PBEsol": 0.59}, {"member": "F_O–Hf_Zr(+1)", "note": "The O is on or near a site of its own, 2.1 Å from the nearest part of the defect, and has 1 Hf at 2.07 Å and 3 Zr at 2.16 to 2.29 Å. The site of O that holds F is of kind 2 of 2, which has 3 Zr at 2.05 to 2.16 Å in the perfect crystal.", "r²SCAN": 0.38, "HSE06": 0.38, "PBEsol": 0.36}], "agreement": {"margin": 0.1, "all methods": {"on_each_member's_sign": {"agree": 2, "disagree": 0}, "on_each_pair's_order": {"agree": 1, "disagree": 0}}, "HSE06 against r²SCAN": {"on_each_member's_sign": {"agree": 2, "disagree": 0}, "on_each_pair's_order": {"agree": 1, "disagree": 0}, "mean_difference": 0.005, "mean_absolute_difference_as_percent_of_the_mean_size": 1.0, "mean_absolute_difference_in_changes_between_members_as_percent_of_their_mean_size": 4.3}, "PBEsol against r²SCAN": {"on_each_member's_sign": {"agree": 2, "disagree": 0}, "on_each_pair's_order": {"agree": 1, "disagree": 0}, "mean_difference": -0.02, "mean_absolute_difference_as_percent_of_the_mean_size": 4.0, "mean_absolute_difference_in_changes_between_members_as_percent_of_their_mean_size": 0.0}}}]}